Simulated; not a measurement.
{"reaction": "ReF6 + Si2H6 → Re(SiH3)F5 + SiH3F", "what": "Silylation in the gas: F on Re changes places with SiH3 on the Si of Si2H6.", "about": "One reaction of two uncharged molecules in the gas. The first is a precursor for atomic layer or chemical vapour deposition, a fragment of one or the product of its earlier exchanges, and the other a co-reactant, etchant, by-product or radical that it may meet. Such reactions run where doses overlap, and are only analogues of those on a surface. The reaction was listed by rule, so the same pair may react faster in another way, and its molecules may never have been made. Each is taken as a monomer, though some, such as BH3 and many of Al's, dimerise. Formulas show which atoms are joined, and no multiple bonds.", "method": {"program": "PySCF 2.15.1, in Gaussian basis sets with density fitting. Elements beyond Kr have scalar-relativistic core potentials, and lighter ones no relativity.", "search": "The learned potential OrbMol-v2 searched each molecule's shapes, conformers and spins. It sought the path from random guesses with the bonds half made, and by drawing the free molecules together, and followed each saddle down on both sides. Isomers of one complex are taken to interconvert freely.", "structures": "The lowest few forms of each molecule and the lowest path's saddles were relaxed in ωB97X-D3(BJ), in def2-TZVP with def2-SVP on C and H. So were that path's intermediates, and the reactants' complex and the deepest one where the potential binds them by over 34 kJ/mol, in one whole spin. That functional also gave the harmonic vibrations (by finite differences), the dipoles, the Mayer bond orders and the Hirshfeld charges, whose free atoms are spherical, spin-restricted Hartree–Fock ones.", "energies": "Single points on those structures in def2-TZVPD, with no counterpoise correction. ωB97M-V is the main method, and each molecule has the spin that is lowest in it. Open shells are unrestricted, and so is a singlet saddle, pair's complex or molecule with a partly filled d shell, where ωB97X-D3(BJ) finds that lower. Those states were tested for stability only in that functional, from which the others start. The d⁰ molecules of Cr, Ru and Os were tested too, unless a doubt says otherwise, but are taken as open shells only where all four functionals prefer that by 8 kJ/mol or more, since exact exchange favours it. Other singlet molecules are restricted and untested. r²SCAN has no exact exchange, and usually puts barriers too low. Spin–orbit coupling is left out, but for the levels of free O, OH and halogen atoms, which are from separate first-order PBE0 runs in our DFT code.", "CCSD(T)": "On restricted Hartree–Fock orbitals with a frozen core, in def2-TZVPP, plus MP2's change on going to def2-QZVPP. It isn't extrapolated to a complete basis. Transition metals' outer s and p shells, and the d shells of Ga to Br and In to I, are correlated in these valence bases with no counterpoise correction, which overbinds their saddles and complexes (by up to 26 kJ/mol, or 39%, in a few tests in MP2).", "thermal_terms": "Ideal gases at 1 bar, of rigid rotors with unscaled harmonic vibrations, each in one conformer. The entropy of modes under about 100 cm⁻¹ is damped by Grimme's formula. All the methods share these terms."}, "known_errors": ["Against measurements on small molecules, ωB97M-V missed three of our five marks. Its reaction enthalpies are off by 7 kJ/mol on average (8%) in 27 cases with no transition metal, which passed, and by 20 (24%) in 14 with one, which missed. Its 16 rates of abstraction are off threefold on average, which passed. Its 12 other rates are off twentyfold, and their changes between like cases by 106%, which missed. The worst are its only two of transition metals: Ti(NMe2)4 with NH3 is ten million times too slow, for no known reason, and Fe(CO)4 with H2, which changes spin, 20,000 times too fast. Its 20 activation energies are off by 7 kJ/mol (42%), which missed. In that order CCSD(T), which lacks that Ti case, is off by 6%, 16%, elevenfold, eightfold and 21%. Four more cases have no calculated rate. Nearly all the rates are of silanes and germanes, and none is of Mo, W, Ru, Rh or Ir, nor of an exchange between centres, a silylation, an addition to an oxo or a transfer of O.", "In 47 random cases with a rate, most of them small, a separate search from other random starts gave one over ten times higher in 1 (2%), by 300,000 times, and over ten times lower in 2.", "DFT refines only the potential's lowest saddle for a stage, unless that fails. "], "molecules": {"ReF6": {"spin": "doublet", "reacting_bonds": ["Re–F 1.82 Å, order 1.07"], "charges_e": ["Re +0.92"], "dipole_D": 0.0, "symmetry_number": 24}, "Si2H6": {"spin": "singlet", "reacting_bonds": ["Si–Si 2.33 Å, order 0.95"], "charges_e": ["Si +0.20"], "dipole_D": 0.0, "symmetry_number": 6}, "Re(SiH3)F5": {"spin": "doublet", "reacting_bonds": ["Re–Si 2.50 Å, order 0.91"], "charges_e": ["Re +0.72"], "dipole_D": 2.25, "symmetry_number": 1}, "SiH3F": {"spin": "singlet", "reacting_bonds": ["Si–F 1.61 Å, order 1.06"], "charges_e": ["Si +0.43"], "dipole_D": 1.32, "symmetry_number": 3}}, "reaction_enthalpy_at_298_K_kJ_mol": {"ωB97M-V": -86.1, "PW6B95-D3(BJ)": -77.9, "PBE0-D3(BJ)": -60.0, "r²SCAN-D4": -46.3, "CCSD(T)": -92.8, "range": "46.5 kJ/mol, 64% of their mean size", "signs": "agree"}, "of_which_zero_point_kJ_mol": 6.5, "reaction_entropy_at_298_K_J_mol_K": 17.1, "ωB97M-V_reaction_free_energy_at_1_bar_kJ_mol": {"100 °C": -92.2, "200 °C": -93.4, "300 °C": -94.4, "400 °C": -95.3}, "paths": [{"whole_spin": "doublet", "tries": 152, "path": "The lowest found, which DFT didn't confirm whole, so it has no rate. A lower one may exist.", "stages": [{"no_saddle_in_DFT": "The potential has one between the reactants' complex and the products' complex. DFT converged no saddle from it.", "electronic_energy_of_the_potentials_saddle_over_the_free_reactants_kJ_mol": {"ωB97M-V": 119.9, "PW6B95-D3(BJ)": 98.2, "PBE0-D3(BJ)": 114.7, "r²SCAN-D4": 118.4, "range": "21.7 kJ/mol, 19% of their mean size", "signs": "agree"}}]}], "doubts": ["An open 5d shell has strong spin–orbit coupling, which is left out, and can move these energies by tens of kJ/mol.", "Some of these results are doubtful; see the notes after them."], "notes_on_the_results": {"doubts": ["On the potential the doublet saddle's descent towards the reactants stops in a strained form, about 142 kJ/mol over them. The way between the two wasn't sought, so the barrier may be higher."]}, "run_times": ["search over shapes, conformers and spins, with the learned potential OrbMol-v2, 4 runs (5 to 10 atoms): 13 to 38 s each on 4 vCPUs (AMD EPYC, Intel Xeon).", "ωB97X-D3(BJ) relaxations and vibrations, and single points in four functionals, in PySCF (7 atoms): 1,198 s on 16 vCPUs (AMD EPYC).", "ωB97X-D3(BJ) relaxations and vibrations, and single points in four functionals, in PySCF, 2 runs (5 to 8 atoms): 30 to 60 s each on 4 vCPUs (AMD EPYC).", "ωB97X-D3(BJ) relaxations and vibrations, and single points in four functionals, in PySCF (10 atoms): 1,577 s on 8 vCPUs (AMD EPYC).", "search for a reaction's path, with the learned potential OrbMol-v2, 2 runs (15 atoms): 349 to 533 s each on 16 vCPUs (AMD EPYC).", "ωB97X-D3(BJ) saddle search and vibrations, and single points in four functionals, in PySCF (15 atoms): 11,873 s on 16 vCPUs (AMD EPYC).", "CCSD(T) in a triple-zeta basis, and MP2 in that and a quadruple-zeta one, in PySCF (7 atoms): 3,675 s on 16 vCPUs (AMD EPYC).", "CCSD(T) in a triple-zeta basis, and MP2 in that and a quadruple-zeta one, in PySCF, 2 runs (5 to 8 atoms): 18 to 59 s each on 4 vCPUs (AMD EPYC).", "CCSD(T) in a triple-zeta basis, and MP2 in that and a quadruple-zeta one, in PySCF (10 atoms): 8,126 s on 32 vCPUs (AMD EPYC)."]}